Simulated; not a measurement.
{"material": "amorphous Si₅₂Al₄₈ oxynitride with 16% N", "family": "silicate, aluminate and oxynitride glasses", "design": {"Al": 48, "Mg": 0, "Sr": 0, "La": 0, "Y": 0, "Sc": 0, "Ta": 0, "Ti": 0, "nitrogen": 16}, "nominal_atomic_percent": {"Si": 19.77, "Al": 18.25, "O": 52.06, "N": 9.91}, "method": "One small cell of this glass, which a learned potential quenched from the melt. r²SCAN in the DFT code relaxed the atoms without spin, in a cell whose volume the potential had set, and HSE06 was run on the result. A gap lies between a cell's highest filled and lowest empty levels at Γ, so tail and defect states count. The formation energy is from the elements' crystals and O₂ and N₂ molecules, with no correction. The quench is many orders of magnitude faster than any real melt's, and the glass has no hydrogen or pores, so a deposited film may be denser or lighter. This composition may crystallise, unmix or lose nitrogen when it is really melted.", "check_against_measurements": "None of these values has been checked against measurements.", "atoms_in_the_cell": {"Al": 14, "N": 8, "O": 41, "Si": 16}, "shows_crystalline_order": false, "formation_energy_ev_per_atom": -2.641, "r2scan_gap_ev": 3.337, "hse06_gap_ev": 4.271, "relaxation": {"converged": true, "steps": 5, "energy_change_ev": -0.091, "largest_force_left_ev_per_angstrom": 0.033}, "structure_from_the_learned_potential": {"cubic_cell_side_angstrom": 10.021, "positions_angstrom": {"Al": [[6.944, 7.35, 0.507], [9.689, 9.192, 0.687], [0.994, 1.295, 9.136], [0.475, 1.557, 2.936], [4.506, 5.836, 5.698], [6.82, 7.55, 7.465], [6.168, 5.165, 2.938], [8.582, 7.082, 2.799], [6.321, 7.897, 4.695], [4.674, 8.233, 9.731], [2.446, 2.39, 4.738], [3.5, 8.289, 4.166], [2.549, 0.278, 1.905], [7.471, 1.917, 3.243]], "N": [[4.406, 2.354, 8.571], [3.456, 6.483, 4.38], [3.197, 7.295, 0.097], [5.182, 8.962, 3.835], [0.246, 9.447, 6.003], [9.538, 0.309, 9.288], [1.822, 5.692, 2.091], [9.39, 4.563, 0.432]], "O": [[8.192, 4.378, 5.611], [9.25, 5.515, 2.835], [1.157, 2.986, 9.11], [0.88, 7.815, 0.42], [0.592, 0.236, 1.766], [6.074, 3.294, 7.063], [6.985, 1.274, 8.757], [4.276, 0.455, 1.761], [0.431, 3.184, 2.42], [3.935, 4.769, 6.97], [7.663, 8.938, 8.083], [5.558, 7.192, 6.193], [6.725, 2.332, 4.719], [0.913, 2.04, 5.546], [9.682, 4.414, 7.608], [4.526, 4.999, 2.413], [6.958, 5.71, 1.192], [5.731, 8.484, 1.167], [7.744, 6.096, 7.575], [2.527, 8.479, 2.533], [2.892, 9.104, 5.587], [2.469, 0.844, 0.091], [2.184, 1.263, 3.372], [8.428, 8.008, 1.224], [5.986, 7.274, 9.051], [4.434, 9.608, 8.721], [9.756, 6.625, 5.987], [7.308, 3.557, 2.304], [6.794, 3.659, 9.66], [2.166, 0.624, 7.741], [3.721, 2.27, 5.918], [1.755, 8.051, 7.794], [8.603, 1.256, 6.811], [6.876, 0.589, 2.341], [9.077, 1.272, 4.029], [5.768, 4.745, 4.819], [9.533, 8.125, 3.771], [7.752, 8.323, 5.632], [2.627, 3.937, 4.035], [1.363, 5.662, 8.971], [6.961, 6.72, 3.504]], "Si": [[8.248, 0.391, 8.202], [0.318, 4.718, 1.988], [3.531, 0.877, 8.817], [9.364, 8.107, 5.368], [1.809, 9.295, 6.721], [3.132, 5.237, 3.255], [9.693, 1.034, 5.622], [0.369, 4.369, 9.041], [4.238, 3.215, 7.067], [6.767, 3.664, 5.549], [6.132, 2.591, 8.678], [1.834, 7.169, 9.114], [5.534, 9.686, 2.36], [2.187, 7.247, 1.476], [8.867, 5.428, 6.682], [7.728, 4.288, 0.819]]}}, "structure_relaxed_by_dft": {"cubic_cell_side_angstrom": 10.021, "positions_angstrom": {"Al": [[6.946, 7.347, 0.493], [9.686, 9.19, 0.686], [0.994, 1.316, 9.145], [0.489, 1.551, 2.931], [4.475, 5.831, 5.704], [6.824, 7.548, 7.443], [6.145, 5.19, 2.926], [8.568, 7.069, 2.813], [6.301, 7.903, 4.708], [4.678, 8.22, 9.738], [2.468, 2.389, 4.732], [3.497, 8.284, 4.179], [2.564, 0.285, 1.898], [7.466, 1.918, 3.251]], "N": [[4.42, 2.336, 8.559], [3.447, 6.481, 4.377], [3.191, 7.301, 0.099], [5.17, 8.974, 3.837], [0.244, 9.443, 5.995], [9.546, 0.313, 9.281], [1.819, 5.697, 2.102], [9.402, 4.563, 0.441]], "O": [[8.179, 4.406, 5.602], [9.259, 5.513, 2.862], [1.169, 3.008, 9.109], [0.873, 7.803, 0.437], [0.6, 0.232, 1.762], [6.063, 3.312, 7.061], [6.982, 1.261, 8.729], [4.29, 0.459, 1.736], [0.432, 3.18, 2.42], [3.904, 4.764, 6.976], [7.677, 8.921, 8.107], [5.542, 7.182, 6.193], [6.722, 2.333, 4.727], [0.931, 2.043, 5.557], [9.659, 4.377, 7.601], [4.516, 5.026, 2.386], [6.964, 5.704, 1.196], [5.735, 8.472, 1.172], [7.76, 6.103, 7.594], [2.546, 8.485, 2.522], [2.898, 9.114, 5.608], [2.464, 0.861, 0.091], [2.188, 1.253, 3.371], [8.426, 7.999, 1.225], [5.981, 7.265, 9.04], [4.442, 9.605, 8.745], [9.757, 6.62, 5.983], [7.314, 3.536, 2.288], [6.84, 3.645, 9.639], [2.178, 0.634, 7.747], [3.731, 2.264, 5.924], [1.75, 8.069, 7.802], [8.619, 1.258, 6.806], [6.885, 0.58, 2.351], [9.084, 1.273, 4.024], [5.733, 4.736, 4.814], [9.503, 8.135, 3.779], [7.74, 8.286, 5.663], [2.666, 3.921, 4.014], [1.337, 5.686, 8.938], [6.945, 6.727, 3.507]], "Si": [[8.257, 0.375, 8.189], [0.324, 4.729, 2.0], [3.535, 0.864, 8.827], [9.35, 8.098, 5.376], [1.803, 9.304, 6.723], [3.136, 5.238, 3.25], [9.708, 1.041, 5.617], [0.36, 4.383, 9.034], [4.239, 3.214, 7.069], [6.755, 3.68, 5.537], [6.146, 2.586, 8.653], [1.83, 7.186, 9.123], [5.533, 9.685, 2.368], [2.181, 7.252, 1.486], [8.868, 5.433, 6.684], [7.737, 4.289, 0.823]]}}, "run_times": ["a learned potential's quench at 7 K/ps in LAMMPS, 4 melts to a run, 4 runs (397 to 402 atoms): 4,884 to 5,503 s each on 4 vCPUs (AMD EPYC).", "a learned potential's quench of 6 small cells in LAMMPS (79 atoms): 287 s on 4 vCPUs (AMD EPYC).", "r²SCAN relaxation, 6 runs (79 to 84 atoms): 25 to 108 s each on 16 vCPUs (AMD EPYC).", "r²SCAN single point, 6 runs (79 to 84 atoms): 5 to 9 s each on 16 vCPUs (AMD EPYC).", "HSE06 single point, 6 runs (79 to 84 atoms): 12 to 23 s each on 16 vCPUs (AMD EPYC)."]}